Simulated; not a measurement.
{"property": "nucleation of a metal on a surface: a small cluster, flat against heaped", "metal": "Nb", "atoms": 3, "substrate": "a free monolayer of MoS₂, with one top S in 16 missing", "series": ["Nb clusters on a free monolayer of MoS₂, with one top S in 16 missing, by the number of atoms", "Clusters of 3 atoms on a free monolayer of MoS₂, with one top S in 16 missing, by the metal", "Clusters of 3 Nb atoms, by the substrate"], "slab": "The sheet has the bulk crystal's lattice, and one atom is held so that it can't drift. Its cell has 47 atoms.", "method": "Plane-wave PAW DFT, with a dipole correction, a 2×2 k-mesh and 0.03 eV of Gaussian smearing, from which the energies are extrapolated to none. r²SCAN+rVV10 (cutoff 450 eV) chose the structures. PBEsol (420 eV) and rev-vdW-DF2 (420 eV) relaxed those again wherever they give a value, with no wider search. All are on r²SCAN+rVV10's lattice. In the DFT code each final energy had a search for lower electronic states with collinear spins, which doesn't try every magnetic order. There is no spin–orbit, zero-point or thermal term, and no vibrations were calculated. The free atom is in each method's lowest state, which needn't be the real atom's.", "search": "The learned potentials PET-MAD-S v1.6.0 and PET-OMat-S v1.0.0 (with D3) and a third one relaxed 390 random, grown and altered starts, and any that split or came within 4.3 Å of its periodic image was dropped. r²SCAN+rVV10 at 450 eV on a 1×1 k-mesh shifted off Γ began to relax 21 of their low structures, and went on with 5, of which 4 had the full settings. A potential also chose some of the relaxations' steps, but every structure here ends on DFT's own forces (at most 0.06 eV/Å, or 0.08 in the other relaxed methods).", "definitions": "A cluster is heaped if an atom sits on top of others, or stands over 1.2 Å above one and clearly further from the slab, so an upright one counts. Any other is called flat, and can be tilted, puckered or even three-dimensional. Either may be a saddle. One under which a bond of the slab has parted counts apart, as reacted. Reactions, alloying and defects weren't searched for. But for their difference, the energies are of the lower of flat and heaped, and a positive binding is a gain.", "known_errors": "This method missed our own marks against measurements. In r²SCAN+rVV10, dimers' binding on metals had a median error of 47% (0.09 eV; always guessing the measured median gives 34%), too strong in 6 of 14, with the right sign in 10 of 11 changes over 0.1 eV. Lone atoms' binding, nearly all on metals, had a median error of 26% (0.53 eV; always guessing the measured median gives 15%), too strong in 21 of 26, with the right sign in 48 of 62 changes over 0.1 eV. Whether the flat cluster of six is the lower gave the observed wetting in 50 of 59 pairs, and wrongly said 'wets' in 9 and 'does not wet' in 0, while guessing that metals alone are wetted gets 50. No nitride, silica or passivated face was among these. A search of twice the effort from another seed, on 25 random pairs of this sort, ended over 0.1 eV lower for 8 of 129 structures and as much higher for 1 (by at most 1.2 eV, or 11% of that one's binding against free atoms). It found 6 forms that the first hadn't, and missed 3. With a denser mesh (and a metal one layer thicker) or a wider sheet, the binding per atom of 12 clusters of four against free atoms moved by at most 0.09 eV (2%). Heaped less flat moved by at most 0.11 eV (10% of its mean size), but for one case whose new search missed the lowest heap, by 2.0 eV.", "doubts": ["The lone adatom sits in the cell's one vacancy, so a binding against lone adatoms or smaller clusters sets one cluster on one vacancy against parts that each have their own. It's far weaker than the binding of an atom that arrives over the perfect sheet, and a negative value doesn't mean that the atoms repel.", "Some of these results are doubtful; see the notes after them."], "note": "Its flat form's atoms differ in height by 1.1 Å, so that form isn't a level layer.", "energies_eV": {"heaped less flat, for the whole cluster (positive if flat is lower)": {"r²SCAN+rVV10": 0.61, "PBEsol": 0.63, "rev-vdW-DF2": 0.5}, "binding per atom, against lone adatoms": {"r²SCAN+rVV10": -0.77, "PBEsol": -0.48, "rev-vdW-DF2": -0.54}, "binding of the last atom, against a lone adatom": {"r²SCAN+rVV10": -1.24, "PBEsol": -1.0, "rev-vdW-DF2": -1.02}, "energy per atom over the bulk metal": {"r²SCAN+rVV10": 2.0, "PBEsol": 2.0, "rev-vdW-DF2": 1.98}, "binding per atom, against free atoms": {"r²SCAN+rVV10": 4.76, "PBEsol": 5.7, "rev-vdW-DF2": 5.37}}, "agreement_on_the_sign": {"heaped less flat, for the whole cluster (positive if flat is lower)": "all 3 methods agree", "binding per atom, against lone adatoms": "all 3 methods agree"}, "reacted_over_the_lowest_intact_in_r²SCAN+rVV10_eV": -2.62, "structures_in_r²SCAN+rVV10": {"surface_cell_ang": [[12.69, 0.0], [-6.35, 10.99]], "flat": {"shape": "planar", "raised_atoms": 0, "distances_between_neighbours_ang": [2.48, 2.48, 2.5], "each_atom's_nearest_in_the_slab_ang": ["S 2.65, S 2.65, Mo 2.67, Mo 3.03, Mo 3.03", "S 2.40, S 2.73", "S 2.40, S 2.73"], "heights_over_the_clean_slab's_highest_atom_but_H_ang": [0.64, 1.76, 1.76], "largest_move_of_a_slab_atom_but_H_ang": 0.25, "bader_charge_e": 1.68, "atoms'_Hirshfeld_moments_muB": [0.1, 0.4, 0.4], "moment_of_the_cell_muB": 1.0, "highest_filled_and_lowest_empty_level_on_the_mesh_from_the_vacuum_eV": [-4.03, -3.68], "binding_within_the_cluster_lifted_off_and_frozen_eV": 6.76, "binding_of_that_frozen_cluster_to_the_slab_eV": 7.53, "distance_to_its_periodic_image_ang": 10.2, "atoms_from_its_middle_ang": ["Nb 1.05 0.61 -0.75", "Nb 0.10 -1.39 0.37", "Nb -1.15 0.78 0.37"], "nearest_slab_atoms_ang": ["S -1.21 -2.45 -1.33", "S -2.73 0.18 -1.33", "S 3.61 0.30 -1.40", "S 2.07 2.97 -1.40", "Mo 2.14 1.24 -3.10", "S -1.06 2.97 -1.25", "S 2.04 -2.40 -1.26", "Mo 0.47 -1.51 -2.83", "Mo -1.07 1.16 -2.83"]}, "heaped": {"shape": "planar", "raised_atoms": 1, "distances_between_neighbours_ang": [2.15, 2.51, 2.91], "each_atom's_nearest_in_the_slab_ang": ["S 2.44, S 2.44", "S 2.55, S 2.55, Mo 2.71, Mo 2.71", "S 4.14"], "heights_over_the_clean_slab's_highest_atom_but_H_ang": [1.68, 0.49, 2.85], "largest_move_of_a_slab_atom_but_H_ang": 0.24, "bader_charge_e": 1.42, "atoms'_Hirshfeld_moments_muB": [-0.3, 0.2, 1.0], "moment_of_the_cell_muB": 1.0, "highest_filled_and_lowest_empty_level_on_the_mesh_from_the_vacuum_eV": [-4.52, -3.82], "binding_within_the_cluster_lifted_off_and_frozen_eV": 6.57, "binding_of_that_frozen_cluster_to_the_slab_eV": 7.12, "distance_to_its_periodic_image_ang": 10.5, "atoms_from_its_middle_ang": ["Nb -1.29 0.74 0.01", "Nb 1.01 -0.59 -1.19", "Nb 0.27 -0.16 1.18"], "nearest_slab_atoms_ang": ["S -2.76 -0.32 -1.63", "S -1.10 2.55 -1.63", "S 1.94 -2.92 -1.63", "S 3.50 -0.22 -1.63", "Mo 0.38 -2.10 -3.33", "Mo 2.01 0.72 -3.33", "Mo -1.10 0.63 -3.11", "S -1.17 -2.94 -1.69", "S 1.96 2.49 -1.69"]}, "reacted": {"shape": "planar", "distances_between_neighbours_ang": [2.46, 2.63, 2.83], "each_atom's_nearest_in_the_slab_ang": ["S 2.51, S 2.55, Mo 2.71, Mo 2.82", "S 2.36, S 2.39, S 2.49", "S 2.61, S 2.62, S 2.62, Mo 2.78, Mo 2.84"], "heights_over_the_clean_slab's_highest_atom_but_H_ang": [0.49, 1.46, 0.45], "slab_bonds_parted": {"Mo–S": 3}, "largest_move_of_a_slab_atom_but_H_ang": 2.94, "bader_charge_e": 2.97, "atoms'_Hirshfeld_moments_muB": [0.2, 0.4, 0.2], "moment_of_the_cell_muB": 1.0, "highest_filled_and_lowest_empty_level_on_the_mesh_from_the_vacuum_eV": [-4.85, -4.39], "distance_to_its_periodic_image_ang": 10.2, "atoms_from_its_middle_ang": ["Nb 1.59 0.19 -0.31", "Nb -0.68 -1.21 0.66", "Nb -0.91 1.03 -0.35"], "nearest_slab_atoms_ang": ["S 0.93 -2.25 -0.72", "S 0.40 0.55 1.87", "S -2.38 -2.29 -0.81", "S -2.36 3.12 -0.93", "S 0.79 2.95 -0.90", "Mo 0.75 1.29 -2.64", "Mo -2.46 1.39 -2.62", "Mo 2.44 -1.37 -2.51", "Mo -0.78 -1.29 -2.34", "S -3.87 0.45 -0.91", "Mo 3.90 1.26 -2.44"]}}, "lone_adatom": {"binding_against_the_free_atom_eV": {"r²SCAN+rVV10": 5.54, "PBEsol": 6.18, "rev-vdW-DF2": 5.9}, "in_r²SCAN+rVV10": {"each_atom's_nearest_in_the_slab_ang": ["Mo 2.62, Mo 2.62, S 2.68, S 2.68, Mo 2.91"], "heights_over_the_clean_slab's_highest_atom_but_H_ang": [0.27], "largest_move_of_a_slab_atom_but_H_ang": 0.15, "bader_charge_e": 0.95, "atoms'_Hirshfeld_moments_muB": [0.9], "moment_of_the_cell_muB": 1.0, "highest_filled_and_lowest_empty_level_on_the_mesh_from_the_vacuum_eV": [-4.72, -3.99]}}, "free_atom's_unpaired_electrons": {"r²SCAN+rVV10": 5.0, "PBEsol": 5.0, "rev-vdW-DF2": 5.0, "HSE06+D3(BJ)": 5.0}, "bulk_metal_cohesive_energy_eV": {"r²SCAN+rVV10": 6.76, "PBEsol": 7.7, "rev-vdW-DF2": 7.34}, "clean_slab_in_r²SCAN+rVV10": {"band_edges_from_the_vacuum_on_a_3x3_mesh_through_Gamma_eV": [-6.02, -4.85]}, "other_runs": "Those of the lone adatom, the clean slab and the other references are in this pair's record of two atoms, and each smaller cluster's in its own.", "notes_on_the_results": {"doubts": ["With 2 and 3 Nb a reacted structure lies lower in r²SCAN+rVV10, so the intact ones that the energies use are only metastable.", "The program questioned the state or energy of the free atom in PBEsol (fractionally_occupied_shell) and the free atom in rev-vdW-DF2 (fractionally_occupied_shell)."]}, "run_times": ["relaxations with a learned potential, and not DFT, 4 runs (50 atoms): 1 to 12 s each on one shared H100.", "search for a cluster's structures on the learned potential PET-MAD-S v1.6.0 (50 atoms): 390 s on 8 vCPUs (AMD EPYC).", "search for a cluster's structures on the learned potential PET-OMat-S v1.0.0 (50 atoms): 182 s on 8 vCPUs (Intel Xeon).", "r²SCAN+rVV10 points of a first look at a cluster, in the DFT code, 11 runs (50 atoms): 13 to 16 s each on one H100.", "r²SCAN+rVV10 points of a first look at a cluster (first steps chosen on PET-MAD-S v1.6.0, corrected to them), in the DFT code, 4 runs (50 atoms): 20 to 24 s each on one H100.", "r²SCAN+rVV10 points of a first look at a cluster (first steps chosen on PET-OMat-S v1.0.0, corrected to them), in the DFT code, 6 runs (50 atoms): 18 to 21 s each on one H100.", "r²SCAN+rVV10 points that relax a cluster, in the DFT code, 2 runs (50 atoms): 18 to 22 s each on one H100.", "r²SCAN+rVV10 points that relax a cluster (first steps chosen on PET-MAD-S v1.6.0, corrected to them), in the DFT code, 2 runs (50 atoms): 21 to 22 s each on one H100.", "r²SCAN+rVV10 points that relax a cluster (first steps chosen on PET-OMat-S v1.0.0, corrected to them), in the DFT code (50 atoms): 23 s on one H100.", "r²SCAN+rVV10 points that relax a cluster, with the search for lower states, in the DFT code, 2 runs (50 atoms): 29 to 31 s each on one H100.", "r²SCAN+rVV10 points that relax a cluster, with the search for lower states (first steps chosen on PET-MAD-S v1.6.0, corrected to them), in the DFT code, 2 runs (50 atoms): 32 to 39 s each on one H100.", "PBEsol points that relax a cluster, with the search for lower states, in the DFT code, 2 runs (50 atoms): 21 to 25 s each on one H100.", "rev-vdW-DF2 points that relax a cluster, with the search for lower states, in the DFT code, 2 runs (50 atoms): 19 to 25 s each on one H100.", "r²SCAN+rVV10 single points of a cluster lifted off its slab, with the search for lower states, in the DFT code, 2 runs (3 atoms): 15 s each on one H100."]}